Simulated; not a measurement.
{"material": "amorphous Si₄₇La₃₃Sr₂₀ oxide", "family": "silicate, aluminate and oxynitride glasses", "design": {"Al": 0, "Mg": 0, "Sr": 20, "La": 33, "Y": 0, "Sc": 0, "Ta": 0, "Ti": 0, "nitrogen": 0}, "nominal_atomic_percent": {"Si": 17.84, "La": 12.52, "Sr": 7.59, "O": 62.05}, "method": "One small cell of this glass, which a learned potential quenched from the melt. r²SCAN in the DFT code relaxed the atoms without spin, in a cell whose volume the potential had set, and HSE06 was run on the result. A gap lies between a cell's highest filled and lowest empty levels at Γ, so tail and defect states count. The formation energy is from the elements' crystals and O₂ and N₂ molecules, with no correction. The quench is many orders of magnitude faster than any real melt's, and the glass has no hydrogen or pores, so a deposited film may be denser or lighter. This composition may crystallise or unmix when it is really melted.", "check_against_measurements": "None of these values has been checked against measurements.", "atoms_in_the_cell": {"La": 10, "O": 49, "Si": 14, "Sr": 6}, "shows_crystalline_order": false, "formation_energy_ev_per_atom": -3.322, "r2scan_gap_ev": 4.413, "hse06_gap_ev": 5.536, "relaxation": {"converged": true, "steps": 7, "energy_change_ev": -0.104, "largest_force_left_ev_per_angstrom": 0.037}, "structure_from_the_learned_potential": {"cubic_cell_side_angstrom": 10.598, "positions_angstrom": {"La": [[0.082, 0.894, 2.566], [2.657, 6.967, 7.222], [10.213, 7.741, 1.025], [1.534, 5.766, 3.693], [5.748, 6.21, 4.728], [4.93, 1.19, 1.167], [10.358, 2.285, 8.461], [9.451, 8.472, 5.031], [7.393, 10.257, 9.243], [8.088, 6.224, 8.664]], "O": [[3.457, 2.843, 0.066], [3.018, 8.15, 0.742], [2.791, 0.246, 5.921], [10.331, 7.04, 3.271], [9.137, 9.459, 7.377], [8.943, 9.717, 2.714], [0.055, 2.383, 6.194], [1.572, 5.163, 1.429], [9.819, 5.425, 0.267], [2.929, 7.828, 3.325], [3.969, 4.987, 6.268], [5.612, 3.121, 7.525], [4.486, 2.139, 4.192], [5.631, 3.277, 2.011], [0.959, 3.139, 3.843], [6.185, 5.65, 7.373], [5.875, 10.279, 6.79], [1.36, 4.164, 9.64], [6.703, 8.218, 8.159], [9.112, 2.144, 3.898], [7.053, 8.194, 5.428], [5.328, 7.256, 0.192], [7.938, 1.951, 8.071], [4.92, 9.849, 10.292], [9.546, 4.467, 5.065], [1.081, 9.397, 1.934], [6.631, 6.088, 2.128], [9.656, 4.485, 7.814], [3.462, 10.303, 2.337], [7.102, 3.991, 9.709], [0.351, 10.488, 4.82], [7.916, 7.672, 0.246], [3.888, 4.698, 8.832], [0.963, 10.392, 7.648], [1.094, 5.39, 6.179], [9.268, 6.623, 6.524], [9.832, 0.063, 9.591], [0.111, 8.158, 9.191], [1.378, 8.451, 6.003], [10.437, 2.941, 0.85], [7.309, 0.368, 1.017], [6.383, 3.992, 4.444], [6.608, 0.315, 3.557], [4.042, 4.766, 3.466], [5.854, 1.549, 9.524], [3.593, 8.236, 8.824], [4.68, 7.949, 6.196], [6.465, 8.715, 2.215], [2.514, 2.406, 8.153]], "Si": [[7.388, 10.114, 2.406], [2.831, 3.446, 9.325], [6.111, 8.646, 6.712], [2.63, 8.92, 2.154], [4.954, 4.639, 7.502], [4.234, 8.404, 10.274], [1.372, 10.089, 6.021], [10.206, 2.985, 4.756], [5.1, 3.484, 3.555], [6.682, 2.732, 8.782], [6.636, 7.42, 1.227], [0.49, 4.399, 0.47], [10.081, 5.23, 6.439], [10.338, 9.559, 8.462]], "Sr": [[3.845, 0.289, 8.187], [4.161, 5.115, 1.021], [4.54, 9.989, 4.484], [2.63, 2.79, 5.669], [7.086, 1.82, 5.475], [7.979, 3.957, 1.544]]}}, "structure_relaxed_by_dft": {"cubic_cell_side_angstrom": 10.598, "positions_angstrom": {"La": [[0.09, 0.91, 2.563], [2.587, 6.973, 7.262], [10.237, 7.748, 1.009], [1.587, 5.835, 3.705], [5.787, 6.182, 4.828], [4.973, 1.193, 1.191], [10.363, 2.28, 8.439], [9.44, 8.484, 5.011], [7.406, 10.246, 9.211], [8.09, 6.199, 8.679]], "O": [[3.441, 2.847, 0.11], [3.031, 8.181, 0.779], [2.806, 0.223, 5.906], [10.356, 7.024, 3.266], [9.147, 9.463, 7.349], [8.953, 9.687, 2.708], [0.042, 2.364, 6.195], [1.549, 5.21, 1.442], [9.808, 5.42, 0.234], [2.922, 7.918, 3.359], [3.939, 4.955, 6.286], [5.598, 3.114, 7.524], [4.514, 2.143, 4.189], [5.67, 3.281, 2.029], [0.948, 3.105, 3.856], [6.152, 5.64, 7.382], [5.866, 10.277, 6.792], [1.343, 4.145, 9.658], [6.705, 8.211, 8.146], [9.11, 2.113, 3.901], [7.009, 8.222, 5.405], [5.344, 7.272, 0.172], [7.927, 1.939, 8.072], [4.898, 9.861, 10.282], [9.509, 4.432, 5.057], [1.07, 9.416, 1.925], [6.672, 6.083, 2.059], [9.635, 4.484, 7.797], [3.448, 10.36, 2.327], [7.097, 4.0, 9.676], [0.353, 10.489, 4.822], [7.934, 7.715, 0.21], [3.877, 4.679, 8.854], [0.977, 10.398, 7.635], [1.037, 5.425, 6.155], [9.194, 6.609, 6.495], [9.837, 0.065, 9.556], [0.142, 8.159, 9.149], [1.351, 8.44, 5.993], [10.459, 2.968, 0.918], [7.337, 0.351, 0.999], [6.411, 3.983, 4.463], [6.618, 0.314, 3.522], [4.088, 4.782, 3.487], [5.845, 1.552, 9.527], [3.56, 8.192, 8.859], [4.656, 7.94, 6.226], [6.477, 8.712, 2.193], [2.504, 2.4, 8.176]], "Si": [[7.41, 10.102, 2.385], [2.819, 3.437, 9.358], [6.092, 8.647, 6.713], [2.622, 8.976, 2.165], [4.928, 4.619, 7.52], [4.227, 8.406, 10.293], [1.379, 10.081, 6.013], [10.195, 2.969, 4.758], [5.13, 3.493, 3.566], [6.675, 2.725, 8.778], [6.664, 7.434, 1.189], [0.486, 4.419, 0.491], [10.031, 5.231, 6.41], [10.346, 9.556, 8.436]], "Sr": [[3.833, 0.268, 8.193], [4.258, 5.104, 1.021], [4.543, 9.956, 4.453], [2.619, 2.759, 5.663], [7.081, 1.77, 5.478], [8.03, 3.994, 1.618]]}}, "run_times": ["a learned potential's quench at 7 K/ps in LAMMPS, 4 melts to a run, 4 runs (398 to 401 atoms): 2,391 to 3,772 s each on 4 vCPUs (AMD EPYC, Intel Xeon).", "a learned potential's quench of 6 small cells in LAMMPS (79 atoms): 238 s on 4 vCPUs (AMD EPYC).", "r²SCAN relaxation, 6 runs (79 to 82 atoms): 37 to 102 s each on 16 vCPUs (AMD EPYC, Intel Xeon).", "r²SCAN single point, 6 runs (79 to 82 atoms): 9 to 12 s each on 16 vCPUs (AMD EPYC, Intel Xeon).", "HSE06 single point, 6 runs (79 to 82 atoms): 14 to 31 s each on 16 vCPUs (AMD EPYC, Intel Xeon)."]}